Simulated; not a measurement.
{"property": "nucleation of a metal on a surface: a small cluster, flat against heaped", "metal": "Mo", "atoms": 6, "substrate": "bare tetragonal W₂N(001), of the β-Mo₂N type", "series": ["Mo clusters on bare tetragonal W₂N(001), of the β-Mo₂N type, by the number of atoms", "Clusters of 6 atoms on bare tetragonal W₂N(001), of the β-Mo₂N type, by the metal", "Clusters of 6 Mo atoms, by the substrate"], "slab": "The slab was cut from the bulk crystal, with 4 atomic layers. The lowest 2 are held at the bulk's places. Its cell has 96 atoms. This ordered crystal is a model of the cubic phase, whose N atoms are disordered. So a structure in which the slab's atoms have moved far can count some of that gain as binding.", "method": "Plane-wave PAW DFT, with a dipole correction, a 3×3 k-mesh and 0.15 eV of Gaussian smearing, from which the energies are extrapolated to none. PBEsol (cutoff 510 eV) chose the structures. r²SCAN+rVV10 (510 eV) and RPBE (510 eV) relaxed those again wherever they give a value, with no wider search. All are on r²SCAN+rVV10's lattice. In the DFT code each final energy had a search for lower electronic states with collinear spins, which doesn't try every magnetic order. There is no spin–orbit, zero-point or thermal term, and no vibrations were calculated. The free atom is in each method's lowest state, which needn't be the real atom's.", "search": "The learned potentials PET-MAD-S v1.6.0 and PET-OMat-S v1.0.0 (with D3) and a third one relaxed 490 random, grown and altered starts, and any that split or came within 4.3 Å of its periodic image was dropped. PBEsol at 450 eV on a 2×2 k-mesh shifted off Γ began to relax 26 of their low structures, and went on with 8, of which 4 had the full settings. A potential also chose some of the relaxations' steps, but every structure here ends on DFT's own forces (at most 0.06 eV/Å, or 0.08 in the other relaxed methods).", "definitions": "A cluster is heaped if an atom sits on top of others, or stands over 1.2 Å above one and clearly further from the slab, so an upright one counts. Any other is called flat, and can be tilted, puckered or even three-dimensional. Either may be a saddle. One under which a bond of the slab has parted counts apart, as reacted. Reactions, alloying and defects weren't searched for. But for their difference, the energies are of the lower of flat and heaped, and a positive binding is a gain.", "known_errors": "This method missed our own marks against measurements. In r²SCAN+rVV10, dimers' binding on metals had a median error of 47% (0.09 eV; always guessing the measured median gives 34%), too strong in 6 of 14, with the right sign in 10 of 11 changes over 0.1 eV. Lone atoms' binding, nearly all on metals, had a median error of 26% (0.53 eV; always guessing the measured median gives 15%), too strong in 21 of 26, with the right sign in 48 of 62 changes over 0.1 eV. Whether the flat cluster of six is the lower gave the observed wetting in 50 of 59 pairs, and wrongly said 'wets' in 9 and 'does not wet' in 0, while guessing that metals alone are wetted gets 50. No nitride, silica or passivated face was among these. A search of twice the effort from another seed, on 25 random pairs of this sort, ended over 0.1 eV lower for 8 of 129 structures and as much higher for 1 (by at most 1.2 eV, or 11% of that one's binding against free atoms). It found 6 forms that the first hadn't, and missed 3. With a denser mesh (and a metal one layer thicker) or a wider sheet, the binding per atom of 12 clusters of four against free atoms moved by at most 0.09 eV (2%). Heaped less flat moved by at most 0.11 eV (10% of its mean size), but for one case whose new search missed the lowest heap, by 2.0 eV.", "doubts": ["Some of these results are doubtful; see the notes after them."], "energies_eV": {"heaped less flat, for the whole cluster (positive if flat is lower)": {"PBEsol": 0.07, "r²SCAN+rVV10": 0.28, "RPBE": -0.14}, "binding per atom, against lone adatoms": {"PBEsol": 0.77, "r²SCAN+rVV10": 0.76, "RPBE": 0.73}, "binding of the last atom, against a lone adatom": {"PBEsol": 0.98, "r²SCAN+rVV10": 0.99, "RPBE": 0.87}, "energy per atom over the bulk metal": {"PBEsol": 1.1, "r²SCAN+rVV10": 1.05, "RPBE": 1.1}, "binding per atom, against free atoms": {"PBEsol": 6.02, "r²SCAN+rVV10": 4.94, "RPBE": 4.55}, "binding against two clusters, of 4 and 2 atoms": {"PBEsol": 1.37, "r²SCAN+rVV10": 1.47, "RPBE": 1.22}, "binding against two clusters, of 3 and 3 atoms": {"PBEsol": 1.47, "r²SCAN+rVV10": 1.37, "RPBE": 1.61}}, "agreement_on_the_sign": {"heaped less flat, for the whole cluster (positive if flat is lower)": "the methods disagree", "binding per atom, against lone adatoms": "all 3 methods agree"}, "reacted_over_the_lowest_intact_in_PBEsol_eV": -1.55, "structures_in_PBEsol": {"surface_cell_ang": [[12.1, 0.0], [0.0, 12.1]], "flat": {"shape": "planar", "raised_atoms": 0, "distances_between_neighbours_ang": [2.48, 2.48, 2.77, 2.77, 2.83, 2.83], "each_atom's_nearest_in_the_slab_ang": ["W 2.57, W 2.62, W 2.67", "N 2.00", "W 2.57, W 2.62, W 2.67", "N 2.00", "W 2.50, W 2.51, W 2.73", "W 2.50, W 2.51, W 2.73, W 2.81"], "heights_over_the_clean_slab's_highest_atom_but_H_ang": [1.37, 1.53, 1.37, 1.53, 1.33, 1.33], "largest_move_of_a_slab_atom_but_H_ang": 0.44, "bader_charge_e": 0.32, "atoms'_Hirshfeld_moments_muB": [0.0, 0.0, 0.0, 0.0, 0.0, 0.0], "moment_of_the_cell_muB": 0.0, "work_function_eV": 4.0, "binding_within_the_cluster_lifted_off_and_frozen_eV": 12.07, "binding_of_that_frozen_cluster_to_the_slab_eV": 24.02, "distance_to_its_periodic_image_ang": 4.7, "atoms_from_its_middle_ang": ["Mo -1.26 -1.34 -0.04", "Mo 1.21 -1.49 0.12", "Mo 1.26 1.34 -0.04", "Mo -1.21 1.49 0.12", "Mo 1.51 -4.24 -0.08", "Mo -1.50 4.24 -0.08"], "nearest_slab_atoms_ang": ["N 1.64 -1.43 -1.82", "N -1.64 1.43 -1.83", "W -0.22 -3.20 -1.57", "W 0.22 3.20 -1.57", "W -3.00 3.03 -1.69", "W 3.00 -3.03 -1.69", "W 0.00 0.00 -1.83", "W -3.05 -0.15 -1.62", "W 3.05 0.15 -1.62", "W -3.00 5.90 -1.64", "W 3.00 -5.90 -1.64", "W 0.00 6.05 -1.61", "W -3.06 -3.02 -1.68", "W 3.06 3.02 -1.68", "W 1.51 -4.52 -3.44", "W -1.51 4.52 -3.44"]}, "heaped": {"shape": "three-dimensional", "raised_atoms": 1, "distances_between_neighbours_ang": [2.39, 2.44, 2.51, 2.51, 2.58, 2.58, 2.69, 2.74, 2.75], "each_atom's_nearest_in_the_slab_ang": ["N 2.04", "W 2.59, W 2.72, W 2.76", "N 2.08", "W 2.47, W 2.50, W 2.72", "W 3.68", "W 2.63, W 2.65, W 2.68, W 2.88"], "heights_over_the_clean_slab's_highest_atom_but_H_ang": [1.58, 1.54, 1.76, 1.34, 3.27, 1.35], "largest_move_of_a_slab_atom_but_H_ang": 0.45, "bader_charge_e": 0.55, "atoms'_Hirshfeld_moments_muB": [0.0, 0.0, 0.0, 0.0, 0.0, 0.0], "moment_of_the_cell_muB": 0.0, "work_function_eV": 3.97, "binding_within_the_cluster_lifted_off_and_frozen_eV": 16.46, "binding_of_that_frozen_cluster_to_the_slab_eV": 19.56, "distance_to_its_periodic_image_ang": 6.6, "atoms_from_its_middle_ang": ["Mo 0.98 -0.67 -0.23", "Mo 0.99 2.07 -0.27", "Mo -1.51 1.94 -0.05", "Mo 1.29 -3.40 -0.47", "Mo -0.17 0.66 1.46", "Mo -1.58 -0.60 -0.45"], "nearest_slab_atoms_ang": ["N 1.39 -0.57 -2.22", "N -1.84 2.39 -2.05", "W 2.72 -2.21 -2.09", "W -0.49 -2.46 -1.96", "W -0.22 0.86 -2.21", "W -3.34 0.69 -2.01", "W 2.80 0.99 -1.99", "W 2.71 -5.12 -2.03", "W -0.17 3.86 -2.02", "W -3.35 -2.19 -2.08", "W -0.24 -5.27 -2.10", "W 2.72 3.84 -2.08", "W 1.22 -3.73 -3.82", "W -3.31 3.87 -2.16", "N 4.34 -3.75 -1.87", "W -1.90 -0.77 -3.82"]}, "reacted": {"shape": "planar", "distances_between_neighbours_ang": [2.38, 2.45, 2.49, 2.56, 2.56, 2.73, 2.9, 2.95], "each_atom's_nearest_in_the_slab_ang": ["N 1.95", "W 2.63, W 2.78, W 2.78", "N 1.95", "N 1.95", "W 2.66, W 2.76, W 2.77, W 2.93", "N 2.06"], "heights_over_the_clean_slab's_highest_atom_but_H_ang": [1.88, 1.45, 1.65, 1.17, 1.54, 1.68], "slab_bonds_parted": {"N–W": 7}, "largest_move_of_a_slab_atom_but_H_ang": 1.8, "bader_charge_e": 1.09, "atoms'_Hirshfeld_moments_muB": [0.0, 0.0, 0.0, 0.0, 0.0, 0.0], "moment_of_the_cell_muB": 0.0, "work_function_eV": 4.12, "distance_to_its_periodic_image_ang": 7.0, "atoms_from_its_middle_ang": ["Mo 1.97 0.10 0.31", "Mo -0.52 -0.33 -0.11", "Mo -2.89 -1.28 0.09", "Mo -0.64 -3.05 -0.39", "Mo 2.25 2.44 -0.02", "Mo -0.17 2.12 0.12"], "nearest_slab_atoms_ang": ["N -0.51 -4.99 -0.48", "N -4.21 -0.13 -0.75", "N 3.11 -1.13 -0.68", "N -0.72 2.53 -1.82", "W -2.10 -2.06 -2.11", "W 1.20 -1.80 -1.73", "W -2.27 0.79 -1.71", "W 0.90 1.09 -2.04", "W 1.08 4.03 -1.80", "W 3.68 0.78 -1.71", "W -4.97 -1.89 -1.78", "W -2.06 -5.17 -1.78", "W 4.00 3.90 -1.87", "W 0.88 -5.14 -1.84", "W -0.45 -3.61 -3.68", "W -2.11 3.98 -1.93"]}}, "lone_adatom": {"binding_against_the_free_atom_eV": {"PBEsol": 5.24, "r²SCAN+rVV10": 4.17, "RPBE": 3.82}, "in_PBEsol": {"each_atom's_nearest_in_the_slab_ang": ["W 2.53, W 2.53, W 2.61, W 2.61"], "heights_over_the_clean_slab's_highest_atom_but_H_ang": [1.26], "largest_move_of_a_slab_atom_but_H_ang": 0.11, "bader_charge_e": -0.08, "atoms'_Hirshfeld_moments_muB": [0.0], "moment_of_the_cell_muB": 0.0, "work_function_eV": 3.77}}, "free_atom's_unpaired_electrons": {"PBEsol": 6.0, "r²SCAN+rVV10": 6.0, "RPBE": 6.0}, "bulk_metal_cohesive_energy_eV": {"PBEsol": 7.12, "r²SCAN+rVV10": 5.99, "RPBE": 5.65}, "clean_slab_in_PBEsol": {"work_function_eV": 4.0}, "other_runs": "Those of the lone adatom, the clean slab and the other references are in this pair's record of two atoms, and each smaller cluster's in its own.", "notes_on_the_results": {"doubts": ["With 1, 2, 3, 4, 5 and 6 Mo a reacted structure lies lower in PBEsol, so the intact ones that the energies use are only metastable.", "The clean slab is magnetic in r²SCAN+rVV10, which may be an artefact, and the energies there include whatever of that magnetism the metal quenches."]}, "run_times": ["relaxations with a learned potential, and not DFT, 5 runs (102 atoms): 1 to 10 s each on one shared H100.", "search for a cluster's structures on the learned potential PET-MAD-S v1.6.0 (102 atoms): 1,444 s on 8 vCPUs (AMD EPYC).", "search for a cluster's structures on the learned potential PET-OMat-S v1.0.0 (102 atoms): 574 s on 8 vCPUs (AMD EPYC).", "PBEsol points of a first look at a cluster, in the DFT code, 9 runs (102 atoms): 131 to 346 s each on 16 vCPUs (AMD EPYC, Intel Xeon).", "PBEsol points of a first look at a cluster (first steps chosen on PET-OMat-S v1.0.0, corrected to them), in the DFT code, 9 runs (102 atoms): 188 to 256 s each on 16 vCPUs (AMD EPYC, Intel Xeon).", "PBEsol points of a first look at a cluster (first steps chosen on PET-MAD-S v1.6.0, corrected to them), in the DFT code, 8 runs (102 atoms): 153 to 394 s each on 16 vCPUs (AMD EPYC, Intel Xeon).", "PBEsol points that relax a cluster (first steps chosen on PET-MAD-S v1.6.0, corrected to them), in the DFT code, 3 runs (102 atoms): 181 to 283 s each on 8 vCPUs (AMD EPYC).", "PBEsol points that relax a cluster (first steps chosen on PET-OMat-S v1.0.0, corrected to them), in the DFT code, 5 runs (102 atoms): 79 to 496 s each on 8 vCPUs (AMD EPYC, Intel Xeon).", "PBEsol points that relax a cluster, with the search for lower states (first steps chosen on PET-OMat-S v1.0.0, corrected to them), in the DFT code, 2 runs (102 atoms): 606 to 925 s each on 32 vCPUs (AMD EPYC).", "PBEsol points that relax a cluster, with the search for lower states (first steps chosen on PET-MAD-S v1.6.0, corrected to them), in the DFT code, 2 runs (102 atoms): 440 to 822 s each on 32 vCPUs (AMD EPYC, Intel Xeon).", "r²SCAN+rVV10 points that relax a cluster, with the search for lower states (first steps chosen on PET-OMat-S v1.0.0, corrected to them), in the DFT code (102 atoms): 2,146 s on 32 vCPUs (AMD EPYC).", "RPBE points that relax a cluster, with the search for lower states (first steps chosen on PET-OMat-S v1.0.0, corrected to them), in the DFT code (102 atoms): 1,620 s on 32 vCPUs (AMD EPYC).", "PBEsol single points of a cluster lifted off its slab, with the search for lower states, in the DFT code, 2 runs (6 atoms): 99 to 104 s each on 8 vCPUs (Intel Xeon).", "r²SCAN+rVV10 points that relax a cluster, with the search for lower states (first steps chosen on PET-MAD-S v1.6.0, corrected to them), in the DFT code (102 atoms): 2,266 s on 32 vCPUs (AMD EPYC).", "RPBE points that relax a cluster, with the search for lower states (first steps chosen on PET-MAD-S v1.6.0, corrected to them), in the DFT code (102 atoms): 1,699 s on 32 vCPUs (AMD EPYC)."]}